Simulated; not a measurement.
{"formula": "Ag6AtCl5", "space_group": "C2/m", "property": "orbital make-up of the electronic states", "method": {"name": "r²SCAN, with Löwdin's projections of the states", "program": "our DFT code", "known_error": "In our tests on 61 crystals, our DFT code and VASP agreed within 0.05 eV on a centre and 1 point on a share nine times in ten, but another choice of orbitals often changes a share by 10 to 60% of itself, and typically moves a centre by 0.1 eV, or by 0.3 for an early metal's d and 0.7 for a metal's p."}, "notes": ["Our DFT code projects the states on free atoms' orbitals, made orthogonal by Löwdin's method, and our own script averages over energy, so counts and shares are approximate.", "A shell's centre is the mean energy of the middle 80% of its filled states, over all its element's atoms, and its marks are the means around their 10% and 90% points. Its count includes its share of the bonds, so a formally empty shell has one too.", "Energies are from the valence-band top, and states are counted down to −12 eV, or −17 for At 6p and Cl 3p. A shell may have gaps between its marks, so its centre is a mean and needn't be a level. Weight in a distant band can pull a mark far out, and the centre too.", "The shares of the highest filled and the lowest empty state are means over any states that are degenerate with them. Those within 0.3 eV can differ, since a flatter band nearby can outweigh that state.", "These states are calculated without spin–orbit coupling, which would split At 6p.", "The remaining notes are on the crystal's structure and ground state.", "Nearly all the compounds of At from which the hull is built are copies of like elements' compounds, so a missing competing phase is likelier than usual.", "Spin–orbit coupling, left out unless a result names it, is strong in At. In our r²SCAN tests it raised four astatides' formation energies by 0.2 eV per At atom, lowered KAtF₄'s by as much, and narrowed the astatides' gaps by up to 0.9 eV.", "r²SCAN puts Cu's and Ag's filled d levels too high, so such a compound's gap is typically 1 to 2 eV too narrow, and can close.", "With spin–orbit coupling a gap in r²SCAN is usually too narrow, so it needn't be nearer the real one than the gap without."], "caution": "Some of these results are doubtful; see the notes after them.", "values": {"filled_shells": {"Ag 4d": {"electrons_per_atom": 9.9, "centre_eV": -2.57, "lower_mark_eV": -4.1, "upper_mark_eV": -1.4}, "At 6p": {"electrons_per_atom": 5.3, "centre_eV": -2.35, "lower_mark_eV": -4.6, "upper_mark_eV": -0.3}, "Cl 3p": {"electrons_per_atom": 5.6, "centre_eV": -3.51, "lower_mark_eV": -4.8, "upper_mark_eV": -1.1}}, "shares_within_0.3_eV_of_the_valence_band_top_percent": {"Ag 4d": 39, "Cl 3p": 31, "At 6p": 27, "the rest": 3}, "shares_within_0.3_eV_of_the_conduction_band_bottom_percent": {"Cl 3p": 3, "At 6p": 2, "the rest": 95}, "shares_of_the_highest_filled_state_percent": {"Ag 4d": 36, "At 6p": 32, "Cl 3p": 30, "the rest": 1}, "shares_of_the_lowest_empty_state_percent": {"the rest": 100}}, "structure": {"cell": {"a": 6.975, "b": 12.049, "c": 6.948, "beta": 109.34}, "sites": [["Ag", "4i", 0.2684, 0, 0.7386], ["Ag", "8j", 0.2364, 0.3217, 0.7436], ["At", "2a", 0, 0, 0], ["Cl", "2d", 0, 0.5, 0.5], ["Cl", "4g", 0, 0.3348, 0], ["Cl", "4h", 0, 0.169, 0.5]], "relaxed_in": "r²SCAN", "starting_structure": "a guess, made by putting other elements into another crystal's structure, with its cell estimated from like compounds, by learned potentials and a fit to DFT's volumes"}, "ground_state": {"method": "r²SCAN", "program": "our DFT code", "energy_above_hull_meV_per_atom": 21, "magnetic_order": "none"}, "notes_on_the_results": {"notes": ["The rest of the states lies in shells that aren't named, such as most elements' outer s, or in no orbital, as between the atoms. At the conduction-band bottom it is so large that the named shells are a poor description. Most metals' empty p shells aren't projected on, so their neighbours' counts and shares take in part of that weight."]}, "run_times": {"this_property": ["Our DFT code, r²SCAN single point with density of states (12 atoms, 100 k-points, 900-point k-mesh for the density of states): 44 s on 16 vCPUs (Intel Xeon)."]}}